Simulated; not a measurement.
{"formula": "Ca2PdF6", "space_group": "Cmce", "property": "elastic stiffness", "method": {"name": "r²SCAN, from the stresses under strains of about 1% with the atoms relaxed, at 0 K", "program": "dft", "known_error": "In our tests of r²SCAN on semiconductors and insulators without moments, the bulk modulus was typically 6% from the measured one (167 crystals), and the shear modulus 4%, mostly too high (57)."}, "notes": ["The constants are the independent ones, in Voigt's notation, with x along a and y in the plane of a and b.", "The first three moduli are a polycrystal's, as Hill's means of Reuss's and Voigt's bounds, and they give the sound speeds and the Debye temperature. The hydrostatic bulk modulus is a single crystal's, in the limit of zero pressure. The minimum conductivity is Cahill's estimate of what vibrations alone would carry in the same solid fully disordered, at high temperature, and isn't the crystal's.", "An elastically stable crystal can still have unstable vibrations.", "The remaining notes are on the crystal's structure and ground state.", "In our tests on compounds of Rh, Ir, Pd, Pt or Au with oxygen or a halogen, the gap in r²SCAN was typically 30 to 50% narrower than HSE06's, which may itself be too wide."], "values": {"bulk_modulus_GPa": 85.7, "shear_modulus_GPa": 37.8, "young_modulus_GPa": 98.9, "poisson_ratio": 0.31, "elastically_stable": true, "elastic_constants_GPa": {"C11": 171, "C12": 60.7, "C13": 60.6, "C22": 123, "C23": 57.9, "C33": 126, "C44": 38.2, "C55": 35.7, "C66": 36.1}, "density_g_per_cm3": 4.12, "hydrostatic_bulk_modulus_GPa": 84.7, "bulk_modulus_bounds_GPa": [84.7, 86.6], "shear_modulus_bounds_GPa": [37.5, 38.1], "universal_anisotropy_index": 0.11, "bulk_over_shear_modulus": 2.27, "young_moduli_along_x_y_z_GPa": [131, 89.3, 91.9], "linear_compressibilities_along_x_y_z_per_TPa": [2.57, 4.71, 4.53], "longitudinal_sound_speed_km_per_s": 5.75, "transverse_sound_speed_km_per_s": 3.03, "mean_sound_speed_km_per_s": 3.39, "debye_temperature_K": 424, "minimum_lattice_thermal_conductivity_W_per_m_K": 1.2}, "structure": {"cell": {"a": 16.101, "b": 5.49, "c": 5.481}, "sites": [["Ca", "8d", 0.3332, 0, 0], ["Pd", "4a", 0, 0, 0], ["F", "8e", 0.25, 0.2357, 0.25], ["F", "16g", 0.0902, 0.1743, 0.8245]], "relaxed_in": "r²SCAN", "starting_structure": "a guess, made by putting other elements into another crystal's structure, and relaxing or resizing it with learned potentials"}, "ground_state": {"method": "r²SCAN", "program": "dft", "energy_above_hull_meV_per_atom": 10, "magnetic_order": "none"}, "run_times": {"this_property": ["r²SCAN relaxation in a fixed cell for the elastic constants, 7 runs (18 atoms, 72 k-points): from 8 s (1 step) to 15 s (5 steps) on 16 vCPUs (AMD EPYC), summing to 92 s."]}}